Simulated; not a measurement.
{"material": "Pnma Ni₂Si(001) on C2/c Bi₂Ti₄O₁₁(100)", "family": "metals on semiconductors and insulators", "design": {"substrate": "Bi2Ti4O11", "film": "Ni2Si", "fit": 1}, "method": "One abrupt interface between two stoichiometric slabs in vacuum, at 0 K, with the film strained to the substrate. Indices are on the axes of each space group's standard setting. Each crystal was relaxed beforehand in r²SCAN+rVV10 in VASP. The learned potential PET-MAD ranked its faces and endings, and with D3 chose the arrangement, and but for magnetic metals and some other magnets set the film's thinning and inner displacements and each slab's far face, which DFT holds as they are. r²SCAN+rVV10 in our DFT code (PAW, 480 eV, dipole correction) relaxed up to 6 Å on each side of the interface, and the same atoms of each slab alone, for up to three pairs of endings. The values are those of the pair with the highest work of separation less the cost of its two cuts, which is the potential's less what the bare slabs gain in DFT. Band edges are those of the unstrained bulk crystals in HSE06, plus any spin–orbit shift from r²SCAN in VASP, lined up by the atoms' potentials in each slab's middle, and followed to the interface along any field there.", "check_against_measurements": {"summary": "The barriers were compared with published measurements on 249 pairs, whatever face was measured and with a pair's two barriers related by its measured gap, and were 0.45 eV off for electrons and 0.53 for holes (root mean square), with the largest misses on wide gaps. Their differences between two substrates under one metal beat predicting none, though for electrons only narrowly without the gaps of over 5 eV, but those between two metals on one substrate didn't: they were 0.44 eV off against 0.38, though 70% of those measured at 0.2 eV or more had the right sign. The works were compared with those of 62 pairs, mostly from liquid drops on ceramics or glass and then raised by 28% (the median by which the solid metals' calculated surface energies exceed their liquids' measured surface tensions), and were 0.76 J/m² too high on average, most of all on nitrides, SiC and diamond, and their differences were worse than predicting none (1.04 against 0.54 J/m²). The dipole is unchecked. Where two metals' barriers were calculated to differ by 0.65 eV or more, the measured difference was typically a third of that, so a ranking of metals is the calculation's, and may not hold in real contacts. The 25 electron barriers that were calculated at 0.6 eV or less, with 1.5 eV or more for holes, were 0.5 eV too low on average. About a fifth of the library was added after this comparison: most of its magnets, ordered alloys and semimetals, every crystal of over 24 atoms, and those with Pr, Nd or a noble gas. Eleven electron barriers with those metals, seven of them Cr's, were then 0.77 eV off, or 0.43 without Cr on BN, which was 2.2 eV too low. Three more were stopped unfinished.", "properties": {"electron barrier": {"bar": "missed, with an error in a change of substrate of 0.63 eV, against a bar of 0.40 and 1.31 for predicting no change", "least_change_taken_as_resolved": "0.65 eV"}, "hole barrier": {"bar": "missed, with an error in a change of substrate of 0.80 eV, against a bar of 0.40 and 1.71 for predicting no change", "least_change_taken_as_resolved": "0.8 eV"}}, "failed": {"a barrier's change between two metals on one substrate": "an error of 0.44 eV, against a bar of 0.40 and 0.38 for predicting no change", "work of separation": "an error in a change of 1.04 J/m², against a bar of 0.45 and 0.54 for predicting no change"}}, "known_limit": "Against measurements of liquid metals on crystals with a gap, this method's works of separation did worse than predicting no change. They are those of ideal, clean faces, and can be many times the measured ones, above all on diamond, SiC and nitrides. Our DFT code often warns that a k-mesh, which is shifted off Γ, lacks the crystal's symmetry. For 107 bulk crystals with that warning, the HSE06 gaps were within 0.1 eV of VASP's. Its effect on the slabs is untested.", "warnings": ["Only those faces of Bi₂Ti₄O₁₁ that have small cells were tried, so it may have one of lower energy.", "Nothing tests how far the two crystals would react in time, or whether this interface could be grown. Other faces, endings or oxygen contents can give very different values."], "caution": "Some of these results are doubtful; see the notes after them.", "substrate": {"formula": "Bi2Ti4O11", "space_group": "C2/c", "lattice_lengths_A": [14.6, 3.801, 14.941], "face": "(100)", "cells_in_the_ending": 1, "outer_planes_before_relaxing": "BiO, O at 0.8 Å, O at 1.3 Å, BiO at 2.1 Å (the cut goes through a plane of Bi₂O₂, and leaves it partly filled, with BiO)", "on_the_relaxed_bare_face": "each element's outermost atom lies at a depth of 0.0 Å for O, 0.1 Å for Bi and 2.5 Å for Ti", "hse06_gap_eV": 3.56, "r2scan_rvv10_gap_without_spin_orbit_coupling_eV": 2.52, "spin_orbit_coupling_included": true, "bare_ionisation_energy_eV": 6.96, "bare_electron_affinity_eV": 3.4}, "film": {"formula": "Ni2Si", "space_group": "Pnma", "lattice_lengths_A": [4.913, 3.698, 6.996], "face": "(001)", "cells_in_the_ending": 1, "outer_planes_before_relaxing": "Si, Ni at 0.4 Å, Ni at 1.2 Å, Si at 1.6 Å", "on_the_relaxed_bare_face": "each element's outermost atom lies at a depth of 0.0 Å for Si and 0.3 Å for Ni", "note": "The lattice lengths are the unstrained crystal's, and the bare levels the strained film's.", "bare_work_function_eV": 4.98}, "fit": "3 cells of Ni₂Si(001) on 1 of Bi₂Ti₄O₁₁(100), with [010] along [010], in 56.8 Å² and 174 atoms; the film is strained by +2.8% and +1.4% in the plane and −1.3% along its normal", "values": {"electron_barrier_eV": 0.35, "hole_barrier_eV": 3.21, "work_of_separation_J_per_m2": 1.37, "shortest_distance_across_A": 1.62, "interface_dipole_eV": 1.23}, "standard_errors": {"electron_barrier_eV": 0.2, "hole_barrier_eV": 0.2, "interface_dipole_eV": 0.2}, "definitions": {"electron_barrier_eV": "The substrate's conduction edge less the Fermi level.", "hole_barrier_eV": "The Fermi level less the substrate's valence edge.", "work_of_separation_J_per_m2": "The energy to part the interface into two relaxed slabs, with the film still strained.", "shortest_distance_across_A": "The shortest distance between an atom of the substrate and one of the film.", "interface_dipole_eV": "How far joining raises the film's levels against the substrate's, from where a common vacuum level puts them.", "standard_errors": "Rough allowances for tied endings, a field in a slab, charge in r²SCAN's bands or a semimetal's gap on the k-mesh. They aren't statistical, and leave out the method's own error."}, "search": ["the learned potential PET-MAD, with D3's dispersion, relaxed 48 placings of 3 pairs of endings, and has a work of separation of 1.56 J/m² for this one", "Bi₂Ti₄O₁₁ ends, before relaxing and in one cell of its face, in BiO, O at 0.8 Å, O at 1.3 Å, BiO at 2.1 Å (the cut goes through a plane of Bi₂O₂, and leaves it partly filled, with BiO)", "Ni₂Si ends, before relaxing and in one cell of its face, in Si, Ni at 0.4 Å, Ni at 1.2 Å, Si at 1.6 Å"], "other_endings": ["in the same DFT with Ni₂Si ending in Ni, Si at 0.4 Å, Ni at 1.0 Å, Ni at 1.6 Å, which ranks 0.43 J/m² behind: electron barrier 0.49 eV, hole barrier 3.07 eV, dipole +0.72 eV and work of separation 0.93 J/m², with a bare work function of 4.61 eV for Ni₂Si and Si–O nearest across (its joined cell's furthest atom, of O, moved 0.83 Å; less sure, for charge in r²SCAN's own bands)", "in the same DFT with Ni₂Si ending in Ni, Si at 0.6 Å, Ni at 1.0 Å, Ni at 1.9 Å, which ranks 0.51 J/m² behind: electron barrier 0.67 eV, hole barrier 2.89 eV, dipole +0.61 eV and work of separation 0.79 J/m², with a bare work function of 4.68 eV for Ni₂Si and Ni–O nearest across (its joined cell's furthest atom, of O, moved 0.77 Å; less sure, for the start of a reaction or of mixing)"], "bonding": "shortest distance across 1.62 Å (Si–O, the film's atom first); contacts within 1.17 times their covalent radii and 0.7 Å of both atoms' shortest: Si–O 3.5 per nm² at 1.62–1.65 Å, Ni–O 1.8 per nm² at 2.17 Å, Ni–Bi 5.3 per nm² at 2.57–2.96 Å, Si–Bi 1.8 per nm² at 2.97 Å", "structure": {"cell_A": [[3.801, 0.0, 0.0], [0.0, 14.941, 0.0], [0.0, 0.0, 51.2]], "symbols": "Bi O O O O Bi Ti Ti O O O O Ti Ti O O O O O O Ti Ti O O O O Ti Ti Bi Bi O O O O O O O O Bi Bi Ti Ti O O O O Ti Ti O O O O O O Ti Ti O O O O Ti Ti Bi Bi O O O O O O O O Bi Bi Ti Ti O O O O Ti Ti O O O O O O Ti Ti O O O O Ti Ti Bi O O O O Bi Ni Ni Si Ni Ni Si Ni Ni Si Ni Ni Si Ni Ni Si Ni Ni Si Ni Ni Si Ni Ni Si Ni Ni Si Ni Ni Si Ni Ni Si Ni Ni Si Ni Ni Si Ni Ni Si Ni Ni Si Ni Ni Si Ni Ni Si Ni Ni Si Ni Ni Si Ni Ni Si Ni Ni Si Ni Ni Si Ni Ni Si Ni Ni Si", "substrate_atoms": 102, "positions_from_the_learned_potential_A": [[2.53, 13.51, 6.93], [0.9, 12.09, 6.81], [0.99, 0.03, 7.61], [2.89, 9.57, 8.03], [2.82, 12.54, 8.79], [0.7, 11.03, 8.62], [2.82, 8.24, 9.29], [0.94, 0.49, 9.37], [2.86, 0.28, 9.52], [0.94, 7.75, 9.21], [2.84, 6.33, 10.12], [0.95, 13.8, 10.36], [2.84, 13.6, 10.69], [0.95, 6.22, 10.64], [2.84, 9.29, 10.72], [0.96, 2.05, 10.38], [2.93, 11.91, 11.42], [0.91, 4.56, 11.4], [0.94, 7.16, 12.13], [2.85, 14.48, 12.25], [0.95, 2.81, 11.99], [2.84, 10.31, 12.25], [0.96, 10.12, 12.59], [2.85, 2.56, 12.43], [0.94, 1.19, 13.43], [2.86, 8.66, 13.43], [0.98, 8.39, 13.54], [2.82, 0.92, 13.54], [0.69, 12.9, 14.0], [3.11, 5.43, 14.0], [0.98, 3.97, 14.09], [2.82, 11.44, 14.09], [0.9, 6.82, 14.77], [2.9, 14.29, 14.77], [1.0, 9.3, 15.34], [2.8, 1.83, 15.34], [0.92, 12.15, 16.02], [2.88, 4.68, 16.02], [1.21, 3.22, 16.11], [2.6, 10.69, 16.11], [0.92, 7.73, 16.56], [2.88, 0.26, 16.56], [0.96, 14.93, 16.67], [2.84, 7.46, 16.67], [0.94, 6.0, 17.54], [2.86, 13.47, 17.54], [0.95, 13.27, 17.91], [2.85, 5.8, 17.91], [0.95, 9.02, 17.92], [2.85, 1.55, 17.92], [1.04, 11.6, 18.7], [2.76, 4.13, 18.7], [2.85, 6.71, 19.47], [0.95, 14.18, 19.47], [2.85, 2.46, 19.49], [0.95, 9.93, 19.49], [2.86, 9.73, 19.85], [0.94, 2.26, 19.85], [2.84, 0.79, 20.72], [0.96, 8.26, 20.72], [2.88, 7.99, 20.83], [0.92, 0.52, 20.83], [2.6, 12.51, 21.29], [1.21, 5.04, 21.29], [2.88, 3.58, 21.38], [0.92, 11.05, 21.38], [2.8, 6.43, 22.06], [1.0, 13.9, 22.06], [2.9, 8.91, 22.63], [0.9, 1.44, 22.63], [2.82, 11.75, 23.31], [0.98, 4.28, 23.31], [3.11, 2.83, 23.4], [0.69, 10.3, 23.4], [2.82, 7.34, 23.85], [0.98, 14.81, 23.85], [2.86, 14.57, 24.01], [0.95, 7.07, 23.95], [2.85, 5.58, 24.81], [0.95, 13.09, 24.83], [2.84, 12.84, 25.17], [0.97, 5.36, 25.13], [2.88, 8.59, 25.26], [0.94, 1.17, 25.27], [2.91, 11.21, 25.92], [0.89, 3.76, 26.04], [0.95, 6.44, 26.65], [2.84, 13.69, 26.84], [0.95, 2.05, 26.82], [2.87, 9.56, 26.71], [0.98, 9.52, 27.21], [2.84, 1.79, 27.28], [0.94, 0.41, 28.09], [2.88, 8.09, 28.09], [1.01, 7.62, 27.99], [2.85, 14.88, 28.09], [3.25, 4.91, 28.56], [0.95, 3.38, 28.78], [0.9, 6.39, 29.28], [2.85, 14.15, 29.85], [2.86, 5.01, 30.65], [0.96, 1.8, 30.34], [0.96, 5.03, 44.39], [0.96, 7.55, 43.95], [2.86, 6.28, 43.64], [2.86, 8.98, 43.15], [0.96, 5.75, 42.18], [0.96, 8.46, 41.91], [2.86, 7.2, 41.28], [2.86, 9.68, 40.68], [0.96, 5.96, 39.98], [0.96, 8.26, 39.66], [2.86, 6.57, 38.83], [2.86, 8.88, 38.48], [0.96, 5.12, 37.82], [0.96, 7.61, 37.22], [2.86, 6.42, 36.56], [2.86, 9.07, 36.26], [0.96, 5.84, 35.39], [0.96, 8.49, 35.05], [2.87, 7.26, 34.37], [2.86, 9.71, 33.92], [0.97, 5.96, 33.12], [0.97, 8.25, 32.76], [2.87, 6.64, 31.96], [2.87, 8.97, 31.72], [0.96, 10.01, 44.39], [0.96, 12.53, 43.95], [2.86, 11.26, 43.64], [2.86, 13.96, 43.15], [0.96, 10.73, 42.18], [0.96, 13.44, 41.91], [2.86, 12.18, 41.28], [2.86, 14.66, 40.68], [0.96, 10.94, 39.98], [0.96, 13.24, 39.66], [2.86, 11.55, 38.83], [2.86, 13.86, 38.48], [0.96, 10.1, 37.82], [0.96, 12.59, 37.22], [2.86, 11.4, 36.54], [2.86, 14.0, 36.15], [0.96, 10.82, 35.35], [0.96, 13.41, 34.9], [2.86, 12.2, 34.3], [2.86, 14.59, 33.49], [0.96, 10.75, 33.03], [0.96, 13.04, 32.57], [2.86, 11.3, 31.94], [2.86, 13.53, 31.37], [0.96, 0.05, 44.39], [0.96, 2.57, 43.95], [2.86, 1.3, 43.64], [2.86, 4.0, 43.15], [0.96, 0.77, 42.18], [0.96, 3.48, 41.91], [2.86, 2.22, 41.28], [2.86, 4.7, 40.68], [0.96, 0.98, 39.98], [0.96, 3.28, 39.66], [2.86, 1.59, 38.83], [2.86, 3.9, 38.48], [0.96, 0.14, 37.82], [0.96, 2.63, 37.22], [2.86, 1.33, 36.61], [2.86, 4.11, 36.27], [0.96, 0.73, 35.42], [0.96, 3.53, 35.12], [2.86, 2.23, 34.49], [2.87, 4.79, 33.9], [0.97, 0.92, 33.2], [0.96, 3.28, 32.88], [2.87, 1.75, 32.08], [2.86, 3.96, 31.87]], "relaxed_positions_A": [[2.53, 13.51, 6.93], [0.9, 12.09, 6.81], [0.99, 0.03, 7.61], [2.89, 9.57, 8.03], [2.82, 12.54, 8.79], [0.7, 11.03, 8.62], [2.82, 8.24, 9.29], [0.94, 0.49, 9.37], [2.86, 0.28, 9.52], [0.94, 7.75, 9.21], [2.84, 6.33, 10.12], [0.95, 13.8, 10.36], [2.84, 13.6, 10.69], [0.95, 6.22, 10.64], [2.84, 9.29, 10.72], [0.96, 2.05, 10.38], [2.93, 11.91, 11.42], [0.91, 4.56, 11.4], [0.94, 7.16, 12.13], [2.85, 14.48, 12.25], [0.95, 2.81, 11.99], [2.84, 10.31, 12.25], [0.96, 10.12, 12.59], [2.85, 2.56, 12.43], [0.94, 1.19, 13.43], [2.86, 8.66, 13.43], [0.98, 8.39, 13.54], [2.82, 0.92, 13.54], [0.69, 12.9, 14.0], [3.11, 5.43, 14.0], [0.98, 3.97, 14.09], [2.82, 11.44, 14.09], [0.9, 6.82, 14.77], [2.9, 14.29, 14.77], [1.0, 9.3, 15.34], [2.8, 1.83, 15.34], [0.92, 12.15, 16.02], [2.88, 4.68, 16.02], [1.21, 3.22, 16.11], [2.6, 10.69, 16.11], [0.92, 7.73, 16.56], [2.88, 0.26, 16.56], [0.96, 14.93, 16.67], [2.84, 7.46, 16.67], [0.94, 6.0, 17.54], [2.86, 13.47, 17.54], [0.95, 13.27, 17.91], [2.85, 5.8, 17.91], [0.95, 9.02, 17.92], [2.85, 1.55, 17.92], [1.04, 11.6, 18.7], [2.76, 4.13, 18.7], [2.85, 6.71, 19.47], [0.95, 14.18, 19.47], [2.85, 2.46, 19.49], [0.95, 9.93, 19.49], [2.86, 9.73, 19.85], [0.94, 2.26, 19.85], [2.84, 0.79, 20.72], [0.96, 8.26, 20.72], [2.88, 7.99, 20.83], [0.92, 0.52, 20.83], [2.6, 12.51, 21.29], [1.21, 5.04, 21.29], [2.88, 3.58, 21.38], [0.92, 11.05, 21.38], [2.8, 6.43, 22.06], [1.0, 13.9, 22.06], [2.9, 8.91, 22.63], [0.9, 1.44, 22.63], [2.82, 11.75, 23.31], [0.98, 4.28, 23.31], [3.11, 2.83, 23.4], [0.69, 10.3, 23.4], [2.82, 7.34, 23.85], [0.98, 14.81, 23.85], [2.86, 14.56, 23.97], [0.94, 7.07, 23.91], [2.85, 5.58, 24.8], [0.95, 13.1, 24.83], [2.85, 12.86, 25.19], [0.96, 5.36, 25.14], [2.87, 8.59, 25.23], [0.94, 1.17, 25.25], [2.91, 11.2, 25.89], [0.88, 3.76, 26.02], [0.95, 6.47, 26.61], [2.84, 13.69, 26.84], [0.95, 2.05, 26.83], [2.87, 9.56, 26.72], [0.98, 9.52, 27.2], [2.84, 1.78, 27.26], [0.94, 0.4, 28.06], [2.88, 8.08, 28.07], [1.0, 7.61, 27.99], [2.84, 14.88, 28.11], [3.23, 4.86, 28.57], [0.95, 3.33, 28.74], [0.91, 6.33, 29.22], [2.85, 14.12, 29.85], [2.85, 5.03, 30.64], [0.96, 1.77, 30.37], [0.96, 5.03, 44.42], [0.96, 7.55, 43.99], [2.86, 6.29, 43.68], [2.86, 8.99, 43.19], [0.96, 5.75, 42.22], [0.96, 8.46, 41.95], [2.86, 7.2, 41.32], [2.86, 9.68, 40.72], [0.96, 5.97, 40.02], [0.96, 8.27, 39.7], [2.86, 6.57, 38.87], [2.86, 8.89, 38.52], [0.96, 5.12, 37.86], [0.96, 7.61, 37.26], [2.86, 6.37, 36.61], [2.86, 9.09, 36.3], [0.96, 5.83, 35.42], [0.96, 8.53, 35.09], [2.86, 7.27, 34.46], [2.86, 9.71, 33.9], [0.97, 5.98, 33.14], [0.96, 8.26, 32.83], [2.87, 6.69, 32.02], [2.86, 8.98, 31.71], [0.96, 10.01, 44.42], [0.96, 12.53, 43.99], [2.86, 11.27, 43.68], [2.86, 13.97, 43.19], [0.96, 10.73, 42.22], [0.96, 13.44, 41.95], [2.86, 12.18, 41.32], [2.86, 14.66, 40.72], [0.96, 10.95, 40.02], [0.96, 13.25, 39.7], [2.86, 11.55, 38.87], [2.86, 13.87, 38.52], [0.96, 10.1, 37.86], [0.96, 12.59, 37.26], [2.86, 11.39, 36.58], [2.86, 13.99, 36.19], [0.96, 10.84, 35.38], [0.96, 13.44, 34.92], [2.86, 12.22, 34.36], [2.86, 14.62, 33.47], [0.96, 10.78, 33.08], [0.96, 13.03, 32.58], [2.86, 11.34, 32.0], [2.86, 13.54, 31.39], [0.96, 0.05, 44.42], [0.96, 2.57, 43.99], [2.86, 1.31, 43.68], [2.86, 4.01, 43.19], [0.96, 0.77, 42.22], [0.96, 3.48, 41.95], [2.86, 2.22, 41.32], [2.86, 4.7, 40.72], [0.96, 0.99, 40.02], [0.96, 3.29, 39.7], [2.86, 1.59, 38.87], [2.86, 3.91, 38.52], [0.96, 0.14, 37.86], [0.96, 2.63, 37.26], [2.86, 1.31, 36.65], [2.86, 4.1, 36.3], [0.96, 0.74, 35.45], [0.96, 3.52, 35.14], [2.86, 2.23, 34.54], [2.87, 4.81, 33.92], [0.96, 1.0, 33.24], [0.96, 3.33, 32.89], [2.87, 1.8, 32.1], [2.86, 4.0, 31.89]], "largest_force_eV_per_A": 0.045}, "notes_on_the_results": {"warnings": ["Bi₂Ti₄O₁₁'s bare levels, and so the dipole, are those of its partly filled plane, and may be far from a real surface's. So may the line-up, where the crystals hardly bond.", "The Fermi level has reached r²SCAN's own conduction band, whose carriers hold it back, so the barriers are less sure. The edges are read just behind the relaxed atoms.", "The joined cell has rearranged, moving an atom of O in Bi₂Ti₄O₁₁ by 1.9 Å, and another search could end elsewhere.", "The crystals have begun to react or mix, and the values include that. These atoms have lost at least half of their shortest bonds to their own crystal, and are bonded to the other: 2 O of Bi₂Ti₄O₁₁ (from Bi to Si)."]}, "run_times": ["structure search with the learned potential PET-MAD and D3 (174 atoms): 488 s on 16 vCPUs (AMD EPYC).", "r²SCAN+rVV10 potentials and edges of a bulk crystal in our DFT code (34 atoms): 15 s on 16 vCPUs (AMD EPYC).", "HSE06 band edges of a bulk crystal in our DFT code (34 atoms): 14 s on 60 vCPUs (AMD EPYC).", "r²SCAN+rVV10 relaxation of a slab in our DFT code, 7 runs (72 to 174 atoms): 57 to 2,760 s each on 16 vCPUs (AMD EPYC, Intel Xeon).", "r²SCAN+rVV10 single point of a slab in our DFT code, 7 runs (72 to 174 atoms): 56 to 1,293 s each on 16 vCPUs (Intel Xeon)."]}